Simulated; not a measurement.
{"film": "amorphous In–Zn oxide (In:Zn = 1:3)", "defect": "a doubly ionised oxygen vacancy", "series": "Oxygen vacancies in whole cells of amorphous In–Ga–Zn oxides, from film to film", "method": "Plane-wave PAW DFT in our DFT code, at the one k-point (¼, ¼, ¼) and at the film's own fixed lattice. r²SCAN found the structures, with the middle of a smooth cutoff at 330 eV in the searches and then at 540 eV. HSE06, DD-PBE0 and HISS are single points at those structures, at 510 eV. DD-PBE0 has 1/ε∞ = 0.252 of exact exchange, by the film's calculated ε∞, and HISS is a double range-separated hybrid. An even number of electrons was relaxed without spin, and then tested for a lower magnetic state in r²SCAN, but not in the hybrids. \"HSE06, relaxed\" has each structure converged again in HSE06. The search alone was at the k-point (½, ½, ½). A site is named by the metals about its O in the perfect film. A vacancy's site is the O's place that is left over when all O are matched to those by the least movement. The vacancy was relaxed at every O, and again with each near O halfway into it. Further starts came from a learned potential, which relaxed nine hard shakes at every O, and annealed the 16 lowest sites for 16 ps at up to 900 K. The neutral vacancy was relaxed at every O and about the lowest ionised forms, with metals drawn together, but had no anneal of its own, which may raise the level. A neutral form counts only if it keeps its electrons, though one that gives them to the conduction band may lie lower. A minimum or a hop wasn't kept if its atoms that move over 0.5 Å (16 or more, for a neutral form) form a chain across the cell, and so join their own images. A glass can relax for good when it's disturbed. So at low or limiting minima the defect was undone and the film relaxed, and any gain of over 0.05 eV was added back there, and at each minimum that is nearer to that film than to the first. That test can miss a gain, so a low site may still owe some of its depth to one. It can also find a gain that a form hadn't taken, which puts that form too high. A vacancy's O was put back in its own place and in other holes, 24 of them for the lowest sites. Hops between those minima were then tried in rounds, the likeliest to carry the flow first, by nudged elastic bands, and each saddle was converged and relaxed down both sides. It gets the lesser of their gains, and lies no lower than either. A converged elastic band also joins its own ends, at its top, and a low one that failed to was run longer, with twice the images. A band can step over a narrow saddle or a gain, or pass through a minimum or a hop that spans the cell, and so may join its ends too low. A minimum's chain across the cell was counted from the first film. But once the search had ended, up to two refused minima of charge +2 were tested further, if they lay over 0.05 eV under the lowest and had no chain as counted from a film that had relaxed for good. Each was kept if it stayed that low after more tests for a gain, and also after allowing for its change against plain vacancies in a cell four times as large. A gain that those tests found was also added back at any kept minimum that is nearer to its film than to every earlier one. The long-range barrier is the top of the lowest way that was found from a site to its own periodic image, over the cell's lowest site, without the zero-point energy. The diffusivity D is that of one defect in equilibrium on the whole periodic network, as the mean of three axes. The search aims at the lowest way in any direction, so D is often that of one channel, which repeats from cell to cell. Rates are from harmonic transition-state theory with quantum modes and no thermal expansion, times Skodje and Truhlar's tunnelling factor for a parabolic barrier. A prefactor is one saddle's rate divided by exp(−barrier/kT), so it includes the zero-point energy, which the barrier leaves out. Every method's rate has r²SCAN's prefactor, in which any other mode within 15 cm⁻¹ of zero counts as 15. The modes are the whole cell's, at the search's settings. A site's share of the time includes its vibrations' free energy, and a rate from the lowest site counts only for that site's share. Only the sites and saddles that matter most were converged at 540 eV, and have their own hybrids and modes. The rest keep the search's energies, moved as those moved on average, though a hybrid can reorder them by a few tenths of an eV. A linear fit of ours, of the hybrids' energies to interatomic distances, then picked any further minima of charge +2 that a hybrid might put under the lowest, and up to three of those were converged too. One was passed over if it lay in another relaxed film, or if its own or a neighbour's undoing showed a gain in r²SCAN, or by that fit one of over half its depth in a hybrid. No value is the fit's. It also picked saddles to converge, where their assumed heights made a hybrid's way across seem too low or too high. A step's free energy is never taken as lower than that of either end. Where unconverged minima more than halved D in that way, the weightiest were converged too. A missed hop would make D too low, and a missed deeper site too high. A real film also has rarer and deeper sites than one cell, and other defects that trap, so fewer defects should move more slowly there. A formation energy has the Fermi level at the same method's conduction edge, with the atoms at rest, counts O from ½O₂ and H from ½H₂, and has Kumagai and Oba's correction for a charge's images, as the mean over the cell's converged structures at that charge. The level is the Fermi level at which the lowest forms that were found at the two charges tie, wherever they lie in the cell. It's counted from that edge, so one in the gap is negative. D is the vacancy's, as the net flow of O that it carries, and not a tracer's. D at the edge is for the Fermi level at the conduction edge, if the ionised vacancy freely becomes the cell's lowest neutral one, which is assumed not to move. That one's hops would raise it, and a lower neutral form would lower it. It leaves out the charge +1, and the change in vibrations between those two. In, Ga and Zn count as bonded to O within 2.65, 2.35 and 2.5 Å, and to H within 2.45, 2.2 and 2.25. A bond to O is broken or made if it passes that by 0.15 Å on both sides.", "film's_making": "The film is modelled by 7 cubic, periodic and stoichiometric cells of 153 atoms, with no surface and no hydrogen of their own. A learned potential cooled each from a melt, at 30 K/ps from 1,900 to 700 K, at no pressure. Most compositions were cooled more slowly, but those like this one then tend to crystallise. 3 more of this film's cells were dropped for beginning to crystallise. r²SCAN relaxed the cells to zero pressure, though a cube keeps a shear stress of about 1 GPa, and aged them: it put a vacancy (neutral, and +2) or a proton at each O, or a hydride beside each metal atom, relaxed, undid that and relaxed again, and kept any form that was over 0.04 eV lower with no O–O or metal–metal bond. A wider search can still find lower ones. A sputtered or ALD film isn't made so, and its structure may differ.", "known_errors": "An ionised vacancy's change fills much of so small a cell, so one cell's figures are rough. In six cells of different compositions, r²SCAN's search went on with more starts at every O, about 65% more hops and a longer anneal at 1,000 K. That found a lower way across in three, by 0.10 to 0.32 eV, and moved the barrier by 0.13 eV (root mean square; 9%) and D at 300 °C by 0.9 of a decade. In 12 cells the lowest site and the two weightiest saddles were converged again in a cell eight times as large, in r²SCAN at the lower cutoff and with no new search. The heights of 19 saddles moved by 0.27 eV (root mean square; 19% of the mean barrier), and by up to 0.8, while 5 didn't converge. None of those cells was of lowered density. A minimum that is nearer to several relaxed films than to the first takes the greatest of their gains, which may be too much. At the search's own sites every method takes r²SCAN's gain, which the lowest has in about a third of the cells. Some of a site's depth in a hybrid may be a gain of the film's that r²SCAN lacks. The remaining tests were of single hops in such films. At the full cutoff and with opposite finite differences, 12 hops' r²SCAN prefactors moved by 0.08 of a decade (root mean square; 20%), but the harmonic approximation itself wasn't tested. At the same structures, 31 r²SCAN barriers differed in VASP by 0.05 eV (root mean square; 6%). Against the RPA at the same structures, 36 barriers of defects with H were on average 12% lower in r²SCAN, and 7 to 8% in HSE06 and DD-PBE0, while HISS's scattered by 12%. For 24 of bare vacancies, the root mean square difference was 5% in HSE06 and DD-PBE0, 10% in r²SCAN and 14% in HISS.", "lab_check": "We found no measured barrier or rate that is known to be this defect's, so these values are unchecked. Models of films' anneals and transistors' drift that were built on like calculations have missed their tests against measurements.", "cell": {"name": "cell 4", "atoms": "In18 Zn54 O81", "side_Å": 12.36, "film's_density_g/cm³": 6.03, "defects_per_cm³": "5e+20"}, "search": "617 relaxations and 630 tried hops gave 483 minima and 315 saddles that were kept. Of those, 8 sites and 11 tops were converged at 540 eV and kept, which in r²SCAN at 300 °C have 96% of the defect's time and 57% of the resistance. The main ones are given.", "lowest_sites": [{"site": "O 149 (InZn3)", "film's_change": {"furthest_move": "O by 1.37 Å", "move_over_0.5_Å": "12 O, 9 Zn and 1 In", "bonds_broken": "2 In–O and 13 Zn–O", "bonds_made": "3 In–O and 14 Zn–O"}, "over_the_lowest_eV": {"r²SCAN": 0.0, "HSE06": 0.09, "DD-PBE0": 0.09, "HISS": 0.18, "HSE06, relaxed": 0.09}, "share_of_the_defect's_time_in_r²SCAN": {"100 °C": "61%", "400 °C": "41%"}}, {"site": "O 149 (InZn3)", "film's_change": {"furthest_move": "O by 1.41 Å", "move_over_0.5_Å": "8 O and 6 Zn", "bonds_broken": "2 In–O and 8 Zn–O", "bonds_made": "4 In–O and 9 Zn–O"}, "over_the_lowest_eV": {"r²SCAN": 0.05, "HSE06": 0.13, "DD-PBE0": 0.14, "HISS": 0.22, "HSE06, relaxed": 0.13}, "share_of_the_defect's_time_in_r²SCAN": {"100 °C": "31%", "400 °C": "39%"}}, {"site": "O 96 (InZn3)", "film's_change": {"furthest_move": "Zn by 1.02 Å", "move_over_0.5_Å": "4 Zn and 2 O", "bonds_broken": "5 Zn–O", "bonds_made": "1 In–O and 5 Zn–O"}, "over_the_lowest_eV": {"r²SCAN": 0.05, "HSE06": 0.02, "DD-PBE0": 0.01, "HISS": 0.0, "HSE06, relaxed": 0.01}, "share_of_the_defect's_time_in_r²SCAN": {"100 °C": "0%", "400 °C": "0%"}}, {"site": "O 96 (InZn3)", "film's_change": {"furthest_move": "Zn by 1.01 Å", "move_over_0.5_Å": "4 Zn and 3 O", "bonds_broken": "5 Zn–O", "bonds_made": "1 In–O and 7 Zn–O"}, "over_the_lowest_eV": {"r²SCAN": 0.06, "HSE06": 0.0, "DD-PBE0": 0.0, "HISS": 0.04, "HSE06, relaxed": 0.0}, "share_of_the_defect's_time_in_r²SCAN": {"100 °C": "1%", "400 °C": "1%"}}], "lowest_way_across_in_r²SCAN": {"steps": 17, "sites": "O 117 (InZn3), O 137 (InZn3), O 131 (Zn4), O 130 (Zn4), O 127 (InZn3), O 79 (InZn3), O 96 (InZn3), O 117 (InZn3)"}, "limiting_steps": [{"step": "O moves into the vacancy", "top": "a saddle", "sites": ["InZn3", "InZn3"], "O_moves_Å": 1.86, "film's_change": {"furthest_move": "O by 1.86 Å", "move_over_0.5_Å": "4 O and 3 Zn", "bonds_broken": "1 In–O and 5 Zn–O", "bonds_made": "1 In–O and 5 Zn–O"}, "moving_O's_metals": "Zn at 1.90 Å (4 O), Zn at 1.93 Å (4 O), Zn at 2.04 Å (4 O)", "atoms_within_3.5_Å_of_the_moving_O_xyz": "O 0.00 0.00 0.00; Zn 0.63 1.66 -0.67; Zn 0.80 -1.64 0.62; Zn -1.87 -0.68 0.46; O -0.88 -1.98 1.58; O 0.36 1.13 -2.59; O -2.68 1.20 0.43; In 2.14 1.14 1.73; Zn -0.35 -0.70 -2.90; O 0.59 2.54 1.69; O 2.34 -0.96 1.95; Zn -1.47 2.66 1.21; O -0.83 3.09 -0.85; O 1.72 -2.81 -0.66; In -2.46 1.89 -1.60", "imaginary_wavenumber_cm⁻¹": 86, "over_the_lowest_site_eV": {"r²SCAN": 1.19, "HSE06": 1.2, "DD-PBE0": 1.2, "HISS": 1.27, "HSE06, relaxed": 1.19}, "prefactor_from_r²SCAN's_lowest_site_THz": {"100 °C": 0.71, "200 °C": 0.83, "300 °C": 0.9, "400 °C": 0.94}, "share_of_the_network's_resistance_in_r²SCAN": {"100 °C": "64%", "400 °C": "35%"}, "sets_the_barrier_in": ["r²SCAN", "HSE06", "DD-PBE0", "HSE06, relaxed"]}, {"step": "O moves into the vacancy", "top": "a saddle", "sites": ["InZn3", "InZn3"], "O_moves_Å": 1.91, "film's_change": {"furthest_move": "O by 1.91 Å", "move_over_0.5_Å": "2 O and 2 Zn", "bonds_broken": "1 In–O and 4 Zn–O", "bonds_made": "1 In–O and 4 Zn–O"}, "moving_O's_metals": "Zn at 1.90 Å (4 O), Zn at 1.92 Å (4 O), Zn at 2.04 Å (4 O)", "atoms_within_3.5_Å_of_the_moving_O_xyz": "O 0.00 0.00 0.00; Zn 0.72 1.61 -0.70; Zn 0.83 -1.63 0.59; Zn -1.86 -0.70 0.47; O -0.84 -2.02 1.54; O 0.46 1.07 -2.62; O -2.66 1.18 0.41; Zn -0.27 -0.75 -2.90; In 2.20 1.08 1.75; O 0.68 2.50 1.67; Zn -1.40 2.61 1.18; O -0.75 3.02 -0.88; O 2.39 -1.01 1.95; O 1.70 -2.74 -0.75; In -2.41 1.86 -1.62", "imaginary_wavenumber_cm⁻¹": 87, "over_the_lowest_site_eV": {"r²SCAN": 1.24, "HSE06": 1.24, "DD-PBE0": 1.25, "HISS": 1.29, "HSE06, relaxed": 1.24}, "prefactor_from_r²SCAN's_lowest_site_THz": {"100 °C": 0.31, "200 °C": 0.37, "300 °C": 0.41, "400 °C": 0.44}, "share_of_the_network's_resistance_in_r²SCAN": {"100 °C": "5%", "400 °C": "8%"}}, {"step": "O moves into the vacancy", "top": "a saddle", "sites": ["InZn3", "InZn3"], "O_moves_Å": 1.61, "film's_change": {"furthest_move": "O by 1.61 Å", "move_over_0.5_Å": "2 O, 1 Zn and 1 In", "bonds_broken": "1 In–O and 2 Zn–O", "bonds_made": "2 In–O and 4 Zn–O"}, "moving_O's_metals": "Zn at 1.95 Å (4 O), Zn at 1.97 Å (4 O), In at 2.06 Å (5 O)", "atoms_within_3.5_Å_of_the_moving_O_xyz": "O 0.00 0.00 0.00; Zn -1.51 -1.09 -0.57; Zn 1.07 -0.98 -1.33; In 0.45 1.82 0.84; Zn -1.55 1.79 -1.20; O -0.36 -2.33 -1.54; O -1.59 2.35 0.71; O 2.74 -1.37 -0.43; O 2.58 1.42 0.95; O 1.89 0.34 -2.49; In 2.78 -0.66 1.54; O -2.74 0.23 -1.79; O 1.08 3.06 -0.80; O -2.88 -1.62 0.65; O 0.89 -1.15 3.13; In 2.80 1.73 -1.20", "imaginary_wavenumber_cm⁻¹": 76, "over_the_lowest_site_eV": {"r²SCAN": 1.2, "HSE06": 1.12, "DD-PBE0": 1.13, "HISS": 1.04, "HSE06, relaxed": 1.11}, "prefactor_from_r²SCAN's_lowest_site_THz": {"100 °C": 0.084, "200 °C": 0.12, "300 °C": 0.14, "400 °C": 0.16}, "share_of_the_network's_resistance_in_r²SCAN": {"100 °C": "1%", "400 °C": "3%"}}, {"step": "O moves into the vacancy", "top": "a saddle", "sites": ["InZn3", "InZn3"], "O_moves_Å": 1.8, "film's_change": {"furthest_move": "O by 1.80 Å", "move_over_0.5_Å": "2 O and 2 Zn", "bonds_broken": "4 Zn–O", "bonds_made": "2 Zn–O"}, "moving_O's_metals": "Zn at 1.93 Å (4 O), In at 2.02 Å (5 O), In at 2.12 Å (5 O)", "atoms_within_3.5_Å_of_the_moving_O_xyz": "O 0.00 0.00 0.00; Zn -1.80 0.36 -0.59; In -0.13 -0.18 2.01; In 2.09 -0.04 -0.37; O 1.41 -1.37 -1.89; O 2.06 -0.07 1.85; O -1.81 1.15 1.79; O -1.25 0.78 -2.40; Zn 0.72 -2.81 -0.83; Zn -0.06 -0.79 -3.09; Zn -0.90 2.81 1.34; Zn 0.23 2.11 -2.61; O 0.00 -2.18 2.59; O -3.02 -1.22 -1.07", "imaginary_wavenumber_cm⁻¹": 81, "over_the_lowest_site_eV": {"r²SCAN": 1.32, "HSE06": 1.29, "DD-PBE0": 1.29, "HISS": 1.21, "HSE06, relaxed": 1.28}, "prefactor_from_r²SCAN's_lowest_site_THz": {"100 °C": 0.018, "200 °C": 0.025, "300 °C": 0.029, "400 °C": 0.033}, "share_of_the_network's_resistance_in_r²SCAN": {"100 °C": "0%", "400 °C": "0%"}, "sets_the_barrier_in": ["HISS"]}], "long-range_barrier_eV": {"r²SCAN": 1.19, "HSE06": 1.2, "DD-PBE0": 1.2, "HISS": 1.21, "HSE06, relaxed": 1.19}, "its_range_across_methods": {"eV": 0.02, "percent_of_their_mean": 2}, "that_barrier_plus_the_lowest_site's_formation_energy_eV": {"r²SCAN": 2.99, "HSE06": 3.25, "DD-PBE0": 3.89, "HISS": 4.31, "HSE06, relaxed": 3.28}, "plainly_relaxed_vacancies_over_the_lowest_site_in_r²SCAN_eV": {"least": 0.16, "median": 1.37}, "level_(+2/0)_between_the_lowest_forms,_from_the_conduction_edge_eV": {"r²SCAN": 0.49, "HSE06": 0.26, "DD-PBE0": -0.06, "HISS": -0.04, "HSE06, relaxed": 0.23}, "diffusivity": {"100 °C": {"log10_of_D_in_cm²/s": {"r²SCAN": -18.9, "HSE06": -18.0, "DD-PBE0": -18.1, "HISS": -18.2, "HSE06, relaxed": -17.9}, "range_in_decades": 0.9, "log10_of_D_at_the_edge": {"r²SCAN": -18.9, "HSE06": -18.0, "DD-PBE0": -19.1, "HISS": -18.8, "HSE06, relaxed": -17.9}}, "200 °C": {"log10_of_D_in_cm²/s": {"r²SCAN": -15.5, "HSE06": -14.8, "DD-PBE0": -14.9, "HISS": -14.8, "HSE06, relaxed": -14.7}, "range_in_decades": 0.8, "log10_of_D_at_the_edge": {"r²SCAN": -15.5, "HSE06": -14.8, "DD-PBE0": -15.4, "HISS": -15.1, "HSE06, relaxed": -14.7}}, "300 °C": {"log10_of_D_in_cm²/s": {"r²SCAN": -13.4, "HISS": -12.6, "HSE06, relaxed": -12.7}, "range_in_decades": 0.7, "log10_of_D_at_the_edge": {"r²SCAN": -13.4, "HSE06, relaxed": -12.7}}, "400 °C": {"log10_of_D_in_cm²/s": {"r²SCAN": -11.9, "HSE06": -11.4, "DD-PBE0": -11.4, "HISS": -11.1, "HSE06, relaxed": -11.3}, "range_in_decades": 0.7, "log10_of_D_at_the_edge": {"r²SCAN": -11.9, "HSE06": -11.4, "DD-PBE0": -11.6, "HISS": -11.3, "HSE06, relaxed": -11.3}}}, "Arrhenius_fit_of_D": {"activation_energy_eV": {"r²SCAN": 1.16, "HSE06": 1.11, "DD-PBE0": 1.11, "HISS": 1.18, "HSE06, relaxed": 1.1}, "log10_of_D0_in_cm²/s": {"r²SCAN": -3.2, "HSE06": -3.1, "DD-PBE0": -3.0, "HISS": -2.3, "HSE06, relaxed": -3.0}}, "notes": ["The defect was undone at 61 minima of charge +2, and the film gained under 0.05 eV at each."], "run_times": ["rough r²SCAN relaxations of a search, in our DFT code (153 atoms): 30 s on 8 vCPUs (AMD EPYC).", "rough r²SCAN searches for saddles, from guesses or nudged elastic bands, with their descents, in our DFT code, 210 runs (152 atoms): 17 to 143 s each on one H200.", "rough r²SCAN relaxations of a search, in our DFT code, 190 runs (153 atoms): 7 to 46 s each on one H200.", "rough r²SCAN nudged elastic bands with twice the images, and their saddles and descents, in our DFT code, 2 runs (152 atoms): 39 to 46 s each on one H200.", "r²SCAN relaxation and single point, in our DFT code, 9 runs (152 atoms): 11 to 20 s each on one H200.", "single points in HSE06, DD-PBE0, HISS, with the search for lower states, in our DFT code, 19 runs (152 atoms): 33 to 56 s each on one H200.", "HSE06 relaxation and single point, in our DFT code, 9 runs (152 atoms): 18 to 26 s each on one H200.", "the whole cell's rough r²SCAN force constants, by finite differences, in our DFT code, 18 runs (152 atoms): 95 to 134 s each on one H200.", "r²SCAN saddle search and single point, in our DFT code, 10 runs (152 atoms): 15 to 22 s each on one H200.", "HSE06 saddle search and single point, in our DFT code, 10 runs (152 atoms): 23 to 48 s each on one H200.", "the molecule O₂ in each method, in our DFT code (2 atoms): 72 s on one H200."]}